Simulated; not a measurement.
{"formula": "Zr2Ni5Rh", "space_group": "Pbam", "property": "plasma frequency and Fermi velocity", "method": {"name": "r²SCAN", "program": "The DFT code and BoltzTraP2 26.3.1", "known_error": "In our tests on 28 metals, its plasma frequencies missed the measured ones by 13% in the median and were mostly too high, most of all in the magnets Fe and FeSn, at 1.7 and 2.6 times the measured."}, "notes": ["BoltzTraP2 interpolated the bands from 7875 irreducible k-points. The sums over the Fermi surface are at 300 K, without spin–orbit coupling. The plasma frequency is Drude's, unscreened. All electrons are taken to have one mean free path λ, which isn't calculated. Correlations that make electrons heavier are left out.", "These are the figures of the magnetic order that is given, and can change much with that order."], "caution": "The crystal's structure or ground state is in some doubt; see the notes after the results.", "values": {"plasma_frequency_eV": 3.32, "rms_fermi_velocity_1e5_m_per_s": 3.22, "resistivity_times_mean_free_path_1e-16_ohm_m2": 19.7, "lowest_plasma_frequency_eV": 3.18, "highest_plasma_frequency_eV": 3.52, "resistivity_times_mean_free_path_along_best_axis_1e-16_ohm_m2": 17.4, "resistivity_times_mean_free_path_along_worst_axis_1e-16_ohm_m2": 22.3, "spin_polarisation_of_current_percent": 2}, "structure": {"cell": {"a": 5.323, "b": 10.63, "c": 3.742}, "sites": [["Zr", "4g", 0.2506, 0.3743, 0], ["Ni", "2b", 0, 0, 0.5], ["Ni", "4g", 0.2438, 0.1282, 0], ["Ni", "4h", 0.0026, 0.7525, 0.5], ["Rh", "2d", 0, 0.5, 0.5]], "relaxed_in": "r²SCAN", "starting_structure": "a guess, made by putting other elements into a known structure and scaling its cell"}, "ground_state": {"method": "r²SCAN", "program": "dft", "energy_above_hull_meV_per_atom": 10, "magnetic_order": "ferromagnetic", "kind_of_order_is_decided_in_this_method": false}, "notes_on_the_results": {"notes": ["The plasma frequency is 3.52 eV along a, 3.24 along c and 3.18 along b, with a root mean square of 3.32.", "The resistivity times λ is 17.4 × 10⁻¹⁶ Ω m² along a, 19.9 along c and 22.3 along b, with a harmonic mean of 19.7.", "The mean plasma frequency is 2.36 eV for the majority spin and 2.32 eV for the minority spin, which add in squares. In these sums the two spins have 0.16 and 0.38 states per eV and atom, with root-mean-square velocities of 4.19 and 2.70 × 10⁵ m/s. With one relaxation time, the current's spin polarisation is 2%, in favour of the majority spin.", "The remaining notes are on the crystal's structure and ground state.", "The magnetic order is undecided, since no order with opposed spins was tried. DFT often gives a metal weak moments that the real one lacks, so this one's may not be real."]}, "run_times": {"this_property": ["r²SCAN single point with band energies, 47 runs (16 atoms, 420 k-points, spin-polarised): from 35 s (bands at 285 k-points) to 2.7 min (bands at 315 k-points) on 16 vCPUs, summing to 65 min.", "BoltzTraP2, band interpolation and Boltzmann transport, 5 runs (16 atoms): from 10 s (19 bands, 414 irreducible k-points) to 55 s (19 bands, 2,862 irreducible k-points) on 4 vCPUs (AMD EPYC), summing to 1.8 min.", "BoltzTraP2, band interpolation and Boltzmann transport (16 atoms, 19 bands, 7,875 irreducible k-points): 3.9 min on 32 vCPUs (AMD EPYC).", "Together these used 20 vCPU-hours."]}}